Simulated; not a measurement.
{"material": "I-42d SiO₂(100) on F-43m CdS(110)", "family": "junctions of semiconductors and insulators", "design": {"substrate": "CdS F-43m", "film": "SiO2 I-42d", "fit": 1}, "method": "One abrupt interface between two stoichiometric slabs in vacuum, at 0 K, with the film strained to the substrate. Indices are on the axes of each space group's standard setting. Each crystal was relaxed beforehand in r²SCAN+rVV10 in VASP. The learned potential PET-MAD ranked its faces and endings, and with D3 chose the arrangement, and but for magnetic metals and some other magnets set the film's thinning and inner displacements and each slab's far face, which DFT holds as they are. r²SCAN+rVV10 in our DFT code (PAW, 480 eV, dipole correction) relaxed up to 6 Å on each side of the interface, and the same atoms of each slab alone, for up to three pairs of endings. The values are those of the pair with the highest work of separation less the cost of its two cuts, which is the potential's less what the bare slabs gain in DFT. That pair's bare film is then compared, by its shape, with a table, made once beforehand, of the substrates that this library's calculations relaxed for the same cut of its face. Here the most like of them lies clearly above the lowest in a cell that tiles this one, of those with no more paired anions. So the film is also started from that lowest slab, strained to fit, and relaxed and run in the same way as the search's. It ends 1.02 J/m² lower, so the work of separation, the film's bare levels and the dipole are that film's. The field that carries the film's band edges to the interface in the joined cell is still fitted with the search's own film. Band edges are those of the unstrained bulk crystals in HSE06, plus any spin–orbit shift, lined up by the atoms' potentials in each slab's middle, and followed to the interface along any field there. The spin–orbit shifts of CdS are from r²SCAN in VASP.", "check_against_measurements": {"summary": "The valence offsets were compared with published measurements on 103 pairs, whatever face was measured, and the conduction offsets on 40, many of them derived from measured gaps. They were 0.91 and 0.93 eV off (root mean square). Half of the valence offsets were within 0.38 eV, but 19 missed by over 1 eV, and the worst by 3.9 eV. Sorted afterwards, those with a face that is said to be made neutral by a partly filled plane, or with a warning of a field, did no better than predicting no change, and those with a gap of over 6 eV were about 1.2 eV off. The work and the dipole are unchecked. About a fifth of the library was added after this comparison: most of its magnets, ordered alloys and semimetals, every crystal of over 24 atoms, and those with Pr, Nd or a noble gas.", "properties": {"valence offset": {"bar": "missed, with a mean error in a change of 0.92 eV, against a bar of 0.35 and 1.76 for predicting no change", "least_change_taken_as_resolved": "0.95 eV"}, "conduction offset": {"bar": "missed, with a mean error in a change of 0.70 eV, against a bar of 0.35 and 1.42 for predicting no change", "least_change_taken_as_resolved": "0.95 eV"}}}, "known_limit": "Our DFT code often warns that a k-mesh, which is shifted off Γ, lacks the crystal's symmetry. For 107 bulk crystals with that warning, the HSE06 gaps were within 0.1 eV of VASP's. Its effect on the slabs is untested.", "warnings": ["Nothing tests how far the two crystals would react in time, or whether this interface could be grown. Other faces, endings or oxygen contents can give very different values."], "caution": "Some of these results are doubtful; see the notes after them.", "substrate": {"formula": "CdS", "space_group": "F-43m", "lattice_lengths_A": [5.862, 5.862, 5.862], "face": "(110)", "cells_in_the_ending": 1, "outer_planes_before_relaxing": "CdS, CdS at 2.1 Å", "on_the_relaxed_bare_face": "each element's outermost atom lies at a depth of 0.0 Å for S and 0.7 Å for Cd", "hse06_gap_eV": 2.11, "r2scan_rvv10_gap_without_spin_orbit_coupling_eV": 1.5, "spin_orbit_coupling_included": true, "bare_ionisation_energy_eV": 6.7, "bare_electron_affinity_eV": 4.59}, "film": {"formula": "SiO2", "space_group": "I-42d", "lattice_lengths_A": [4.886, 4.886, 7.298], "face": "(100)", "cells_in_the_ending": 1, "outer_planes_before_relaxing": "O, O at 0.7 Å, Si₂ at 1.2 Å, O at 1.7 Å (the cut goes through a plane of O₂, and leaves it partly filled, with O)", "on_the_relaxed_bare_face": "each element's outermost atom lies at a depth of 0.0 Å for O and 1.1 Å for Si", "note": "The lattice lengths are the unstrained crystal's, and the bare levels the strained film's.", "hse06_gap_eV": 7.83, "r2scan_rvv10_gap_without_spin_orbit_coupling_eV": 6.53, "spin_orbit_coupling_included": false, "bare_ionisation_energy_eV": 9.73, "bare_electron_affinity_eV": 1.9}, "fit": "2 cells of SiO₂(100) on 3 of CdS(110), with [001] along [1-1-2], in 72.9 Å² and 162 atoms; the film is strained by +3.9% and −1.6% in the plane and +1.0% along its normal", "values": {"valence_offset_eV": -3.08, "conduction_offset_eV": 2.64, "work_of_separation_J_per_m2": 0.6, "shortest_distance_across_A": 2.13, "interface_dipole_eV": -0.04, "alignment": "straddling (type I), with the lower conduction edge in CdS and the higher valence edge in CdS"}, "standard_errors": {}, "definitions": {"valence_offset_eV": "The film's valence edge less the substrate's.", "conduction_offset_eV": "The film's conduction edge less the substrate's.", "work_of_separation_J_per_m2": "The energy to part the interface into two relaxed slabs, with the film still strained.", "shortest_distance_across_A": "The shortest distance between an atom of the substrate and one of the film.", "interface_dipole_eV": "How far joining raises the film's levels against the substrate's, from where a common vacuum level puts them."}, "search": ["the learned potential PET-MAD, with D3's dispersion, relaxed 32 placings, and has a work of separation of 1.60 J/m² for this one, against its own bare slabs", "CdS ends, before relaxing and in one cell of its face, in CdS, CdS at 2.1 Å", "SiO₂ ends, before relaxing and in one cell of its face, in O, O at 0.7 Å, Si₂ at 1.2 Å, O at 1.7 Å (the cut goes through a plane of O₂, and leaves it partly filled, with O)"], "other_endings": [], "bonding": "shortest distance across 2.13 Å (Si–S, the film's atom first); contacts within 1.17 times their covalent radii and 0.7 Å of both atoms' shortest: Si–S 2.7 per nm² at 2.13–2.16 Å, O–Cd 5.5 per nm² at 2.18–2.45 Å", "structure": {"cell_A": [[4.145, 5.862, 0.0], [-8.29, 5.862, 0.0], [0.0, 0.0, 56.0]], "symbols": "Cd S Cd S Cd S Cd S Cd S Cd S Cd S Cd S Cd S Cd S Cd S Cd S Cd S Cd S Cd S Cd S Cd S Cd S Cd S Cd S Cd S Cd S Cd S Cd S Cd S Cd S Cd S Cd S Cd S Cd S Cd S Cd S Cd S O O Si Si O O O O Si Si O O O O Si Si O O O O Si Si O O O O Si Si O O O O Si Si O O O O Si Si O O O O Si Si O O O O Si Si O O O O Si Si O O O O Si Si O O O O Si Si O O O O Si Si O O O O Si Si O O O O Si Si O O O O Si Si O O", "substrate_atoms": 66, "positions_from_the_learned_potential_A": [[-4.14, 6.3, 8.07], [-2.06, 7.45, 7.42], [-2.07, 8.83, 9.51], [-4.14, 10.28, 9.68], [-4.14, 5.91, 11.75], [-2.07, 7.37, 11.65], [-2.07, 8.79, 13.76], [-4.15, 10.26, 13.76], [-4.15, 5.86, 15.83], [-2.07, 7.33, 15.83], [-2.07, 8.79, 17.9], [-4.15, 10.26, 17.9], [-4.15, 5.86, 19.98], [-2.07, 7.33, 19.98], [-2.07, 8.79, 22.05], [-4.15, 10.26, 22.05], [-4.22, 5.91, 24.07], [-2.15, 7.34, 24.22], [-2.18, 8.45, 26.62], [-3.94, 10.33, 26.21], [-4.69, 5.1, 28.12], [-2.3, 5.96, 28.07], [0.01, 0.44, 8.07], [-6.21, 7.45, 7.42], [2.08, 2.96, 9.51], [0.01, 4.42, 9.68], [0.0, 0.05, 11.75], [-6.21, 7.37, 11.65], [2.07, 2.93, 13.76], [0.0, 4.4, 13.76], [0.0, 0.0, 15.83], [-6.22, 7.33, 15.83], [2.07, 2.93, 17.9], [0.0, 4.4, 17.9], [0.0, 0.0, 19.98], [-6.22, 7.33, 19.98], [2.07, 2.93, 22.05], [0.0, 4.4, 22.05], [-8.22, 5.86, 24.11], [-6.22, 7.43, 24.19], [-6.0, 8.95, 26.28], [0.2, 4.43, 25.86], [-0.28, 0.46, 27.96], [-6.21, 7.23, 28.28], [0.01, 6.3, 8.07], [-2.06, 1.59, 7.42], [-2.07, 2.96, 9.51], [-4.14, 4.42, 9.68], [0.0, 5.91, 11.75], [-2.07, 1.51, 11.65], [-2.07, 2.93, 13.76], [-4.15, 4.4, 13.76], [0.0, 5.86, 15.83], [-2.07, 1.47, 15.83], [-2.07, 2.93, 17.9], [-4.15, 4.4, 17.9], [0.0, 5.86, 19.98], [-2.07, 1.47, 19.98], [-2.07, 2.93, 22.05], [-4.15, 4.4, 22.05], [0.01, 6.07, 23.93], [-1.98, 1.51, 24.12], [-2.05, 3.28, 26.05], [-4.39, 4.13, 25.82], [0.69, 6.16, 27.48], [-2.11, 2.17, 28.26], [-2.32, 5.21, 48.58], [-6.14, 5.46, 47.86], [-6.58, 7.08, 47.51], [-5.52, 4.34, 46.97], [-4.04, 3.88, 46.94], [-2.36, 9.34, 46.09], [-5.78, 7.2, 46.06], [-1.91, 6.83, 45.34], [-2.47, 8.26, 44.85], [-1.44, 5.35, 44.88], [-4.03, 8.26, 44.43], [-2.35, 4.94, 43.61], [-1.56, 8.79, 43.64], [-6.1, 5.39, 42.86], [-2.48, 3.91, 42.38], [-1.43, 9.8, 42.38], [-4.03, 3.92, 41.9], [-2.36, 9.34, 41.15], [-5.7, 7.3, 41.14], [-1.95, 6.86, 40.39], [-2.48, 8.31, 39.91], [-5.58, 8.33, 39.91], [-4.03, 8.32, 39.43], [-2.36, 4.94, 38.68], [-1.56, 8.77, 38.68], [-6.1, 5.39, 37.92], [-2.48, 3.91, 37.45], [-1.43, 9.8, 37.45], [-4.03, 3.92, 36.97], [-2.36, 9.34, 36.21], [-5.7, 7.3, 36.21], [-1.95, 6.86, 35.46], [-2.48, 8.31, 34.98], [-5.58, 8.33, 34.98], [-4.03, 8.32, 34.51], [-2.27, 4.86, 33.7], [-1.59, 8.71, 33.71], [-6.04, 5.41, 33.3], [-2.5, 3.97, 32.37], [-5.59, 4.01, 32.61], [-4.08, 3.92, 32.09], [-2.39, 9.72, 31.32], [-5.6, 6.99, 31.31], [-1.71, 7.32, 30.65], [-2.44, 8.69, 30.08], [-5.56, 8.12, 30.15], [-4.04, 8.47, 29.82], [-1.76, 9.25, 28.74], [-6.46, 8.14, 48.58], [-2.0, 2.53, 47.86], [-2.43, 4.15, 47.51], [-1.38, 1.41, 46.97], [0.11, 0.94, 46.94], [1.78, 6.41, 46.09], [-1.63, 4.27, 46.06], [2.23, 3.9, 45.34], [1.67, 5.33, 44.85], [-5.58, 8.28, 44.88], [0.12, 5.33, 44.43], [-6.5, 7.88, 43.61], [2.58, 5.86, 43.64], [-1.95, 2.46, 42.86], [-6.63, 6.84, 42.38], [2.72, 6.87, 42.38], [0.12, 0.99, 41.9], [1.78, 6.41, 41.15], [-1.56, 4.37, 41.14], [2.19, 3.93, 40.39], [1.66, 5.38, 39.91], [-1.43, 5.4, 39.91], [0.12, 5.39, 39.43], [-6.51, 7.87, 38.68], [2.59, 5.84, 38.68], [-1.95, 2.46, 37.92], [-6.63, 6.84, 37.45], [2.72, 6.87, 37.45], [0.12, 0.99, 36.97], [1.78, 6.41, 36.21], [-1.56, 4.37, 36.21], [2.19, 3.93, 35.46], [1.66, 5.38, 34.98], [-1.43, 5.4, 34.98], [0.12, 5.39, 34.51], [-6.47, 7.94, 33.7], [2.56, 5.96, 33.77], [-1.88, 2.48, 32.53], [-6.56, 6.77, 32.6], [2.78, 6.81, 32.41], [0.21, 0.89, 32.06], [2.05, 6.04, 31.21], [-1.93, 4.71, 31.06], [1.75, 3.44, 30.7], [1.62, 4.96, 30.1], [-1.46, 5.85, 30.03], [0.08, 5.43, 29.72], [2.39, 4.9, 28.71]], "relaxed_positions_A": [[-4.14, 6.3, 8.07], [-2.06, 7.45, 7.42], [-2.07, 8.83, 9.51], [-4.14, 10.28, 9.68], [-4.14, 5.91, 11.75], [-2.07, 7.37, 11.65], [-2.07, 8.79, 13.76], [-4.15, 10.26, 13.76], [-4.15, 5.86, 15.83], [-2.07, 7.33, 15.83], [-2.07, 8.79, 17.9], [-4.15, 10.26, 17.9], [-4.15, 5.86, 19.98], [-2.07, 7.33, 19.98], [-2.07, 8.79, 22.05], [-4.15, 10.26, 22.05], [-4.22, 5.91, 24.06], [-2.15, 7.34, 24.23], [-2.18, 8.46, 26.61], [-3.94, 10.35, 26.22], [-4.7, 5.11, 28.12], [-2.31, 5.96, 28.09], [0.01, 0.44, 8.07], [-6.21, 7.45, 7.42], [2.08, 2.96, 9.51], [0.01, 4.42, 9.68], [0.0, 0.05, 11.75], [-6.21, 7.37, 11.65], [2.07, 2.93, 13.76], [0.0, 4.4, 13.76], [0.0, 0.0, 15.83], [-6.22, 7.33, 15.83], [2.07, 2.93, 17.9], [0.0, 4.4, 17.9], [0.0, 0.0, 19.98], [-6.22, 7.33, 19.98], [2.07, 2.93, 22.05], [0.0, 4.4, 22.05], [-8.22, 5.87, 24.1], [-6.21, 7.43, 24.2], [-6.0, 8.96, 26.28], [0.18, 4.43, 25.89], [-0.28, 0.46, 27.96], [-6.22, 7.23, 28.3], [0.01, 6.3, 8.07], [-2.06, 1.59, 7.42], [-2.07, 2.96, 9.51], [-4.14, 4.42, 9.68], [0.0, 5.91, 11.75], [-2.07, 1.51, 11.65], [-2.07, 2.93, 13.76], [-4.15, 4.4, 13.76], [0.0, 5.86, 15.83], [-2.07, 1.47, 15.83], [-2.07, 2.93, 17.9], [-4.15, 4.4, 17.9], [0.0, 5.86, 19.98], [-2.07, 1.47, 19.98], [-2.07, 2.93, 22.05], [-4.15, 4.4, 22.05], [0.01, 6.06, 23.93], [-1.99, 1.51, 24.13], [-2.05, 3.27, 26.05], [-4.39, 4.14, 25.83], [0.67, 6.19, 27.49], [-2.11, 2.18, 28.28], [-2.32, 5.21, 48.59], [-6.15, 5.47, 47.86], [-6.58, 7.08, 47.52], [-5.52, 4.34, 46.98], [-4.04, 3.88, 46.95], [-2.36, 9.35, 46.09], [-5.78, 7.2, 46.07], [-1.91, 6.83, 45.34], [-2.48, 8.26, 44.85], [-1.44, 5.35, 44.89], [-4.03, 8.26, 44.44], [-2.35, 4.95, 43.62], [-1.57, 8.79, 43.64], [-6.1, 5.39, 42.86], [-2.49, 3.91, 42.38], [-1.43, 9.8, 42.38], [-4.03, 3.92, 41.9], [-2.36, 9.34, 41.15], [-5.7, 7.3, 41.15], [-1.96, 6.86, 40.39], [-2.49, 8.31, 39.92], [-5.58, 8.33, 39.92], [-4.03, 8.32, 39.44], [-2.36, 4.94, 38.68], [-1.56, 8.77, 38.68], [-6.1, 5.39, 37.93], [-2.49, 3.91, 37.45], [-1.43, 9.8, 37.45], [-4.03, 3.92, 36.97], [-2.36, 9.34, 36.22], [-5.7, 7.3, 36.22], [-1.96, 6.86, 35.46], [-2.49, 8.31, 34.98], [-5.58, 8.33, 34.98], [-4.03, 8.32, 34.52], [-2.27, 4.86, 33.71], [-1.6, 8.71, 33.72], [-6.03, 5.41, 33.31], [-2.5, 3.96, 32.38], [-5.59, 4.01, 32.62], [-4.08, 3.92, 32.1], [-2.4, 9.73, 31.33], [-5.59, 6.99, 31.32], [-1.71, 7.33, 30.66], [-2.44, 8.69, 30.08], [-5.56, 8.12, 30.16], [-4.04, 8.48, 29.83], [-1.75, 9.26, 28.75], [-6.47, 8.14, 48.59], [-2.0, 2.53, 47.86], [-2.44, 4.15, 47.52], [-1.38, 1.41, 46.98], [0.1, 0.94, 46.95], [1.78, 6.41, 46.09], [-1.64, 4.27, 46.07], [2.23, 3.9, 45.34], [1.67, 5.33, 44.85], [-5.59, 8.28, 44.89], [0.12, 5.33, 44.44], [-6.5, 7.88, 43.62], [2.58, 5.86, 43.64], [-1.96, 2.46, 42.86], [-6.63, 6.84, 42.38], [2.71, 6.87, 42.38], [0.11, 0.99, 41.9], [1.78, 6.41, 41.15], [-1.56, 4.37, 41.15], [2.19, 3.93, 40.39], [1.66, 5.38, 39.92], [-1.43, 5.4, 39.92], [0.11, 5.39, 39.44], [-6.51, 7.87, 38.68], [2.59, 5.84, 38.68], [-1.96, 2.46, 37.93], [-6.63, 6.84, 37.45], [2.71, 6.87, 37.45], [0.11, 0.99, 36.97], [1.78, 6.41, 36.22], [-1.56, 4.37, 36.22], [2.19, 3.93, 35.46], [1.66, 5.38, 34.98], [-1.43, 5.4, 34.98], [0.12, 5.39, 34.52], [-6.47, 7.94, 33.71], [2.56, 5.96, 33.77], [-1.87, 2.48, 32.55], [-6.56, 6.77, 32.6], [2.79, 6.8, 32.42], [0.22, 0.88, 32.07], [2.04, 6.04, 31.22], [-1.92, 4.71, 31.08], [1.75, 3.44, 30.7], [1.61, 4.96, 30.11], [-1.46, 5.85, 30.04], [0.08, 5.43, 29.74], [2.39, 4.91, 28.72]], "largest_force_eV_per_A": 0.039}, "notes_on_the_results": {"warnings": ["Alone, the slab of SiO₂ has states deep in its gap, as a face that isn't fully reconstructed does. Its bare levels, the dipole and the work may therefore be far from a real surface's, and so may the line-up where the crystals hardly bond.", "The joined cell has rearranged, moving an atom of S in CdS by 1.4 Å, and another search could end elsewhere.", "Alone, the slab of SiO₂ has rearranged, moving an atom of O by 2.1 Å. Its bare levels are that slab's, and the work is measured against it.", "The joined cell is the search's own, and wasn't started again from the lower bare film, so it may not be the lowest. A lower one would have a higher work, and could have another line-up and dipole.", "The comparison with measurements had each search's own bare slabs and joined cell, so it doesn't test a work that is found this way."]}, "run_times": ["structure search with the learned potential PET-MAD and D3 (162 atoms): 390 s on 16 vCPUs (AMD EPYC).", "r²SCAN+rVV10 potentials and edges of a bulk crystal in our DFT code, 2 runs (2 to 6 atoms): 6 to 13 s each on 16 vCPUs (AMD EPYC, Intel Xeon).", "HSE06 band edges of a bulk crystal in our DFT code, 2 runs (2 to 6 atoms): 7 to 8 s each on 16 vCPUs (AMD EPYC, Intel Xeon).", "r²SCAN+rVV10 relaxation of a slab in our DFT code, 3 runs (66 to 162 atoms): 29 to 351 s each on 16 vCPUs (AMD EPYC, Intel Xeon).", "r²SCAN+rVV10 single point of a slab in our DFT code, 3 runs (66 to 162 atoms): 47 to 235 s each on 16 vCPUs (AMD EPYC, Intel Xeon).", "r²SCAN+rVV10 relaxation of the film that starts from the table's slab in our DFT code (96 atoms): 97 s on 16 vCPUs (Intel Xeon).", "r²SCAN+rVV10 single point of the film that starts from the table's slab in our DFT code (96 atoms): 80 s on 16 vCPUs (Intel Xeon).", "HSE06 band edges of CdS, at listed points and over the zone, in our DFT code (2 atoms): 10 s on 16 vCPUs (AMD EPYC).", "HSE06 band edges of SiO₂, at listed points and over the zone, in our DFT code (6 atoms): 9 s on 16 vCPUs (AMD EPYC)."]}